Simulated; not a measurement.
{"formula": "La2Cr2Si2N", "space_group": "C2/m", "property": "plasma frequency and Fermi velocity", "method": {"name": "r²SCAN", "program": "The DFT code and BoltzTraP2 26.3.1", "known_error": "In our tests on 28 metals, its plasma frequencies missed the measured ones by 13% in the median and were mostly too high, most of all in the magnets Fe and FeSn, at 1.7 and 2.6 times the measured."}, "notes": ["BoltzTraP2 interpolated the bands from 1224 irreducible k-points. The sums over the Fermi surface are at 300 K, without spin–orbit coupling. The plasma frequency is Drude's, unscreened. All electrons are taken to have one mean free path λ, which isn't calculated. Correlations that make electrons heavier are left out.", "These are the figures of the magnetic order that is given, and can change much with that order.", "The remaining notes are on the crystal's structure and ground state.", "r²SCAN can give a metal moments that are too large, or that the real one lacks, and can choose the wrong order."], "caution": "The crystal's structure or ground state is in some doubt; see the notes after the results.", "values": {"plasma_frequency_eV": 1.63, "rms_fermi_velocity_1e5_m_per_s": 3.1, "resistivity_times_mean_free_path_1e-16_ohm_m2": 57.9, "lowest_plasma_frequency_eV": 0.75, "highest_plasma_frequency_eV": 2.59, "resistivity_times_mean_free_path_along_best_axis_1e-16_ohm_m2": 23.0, "resistivity_times_mean_free_path_along_worst_axis_1e-16_ohm_m2": 255}, "structure": {"cell": {"a": 11.324, "b": 3.976, "c": 7.393, "beta": 128.48}, "sites": [["La", "4i", 0.4319, 0, 0.7133], ["Cr", "4i", 0.2021, 0, 0.0799], ["Si", "4i", 0.137, 0, 0.681], ["N", "2a", 0, 0, 0]], "relaxed_in": "r²SCAN", "starting_structure": "a guess, made by putting other elements into a known structure and scaling its cell"}, "ground_state": {"method": "r²SCAN", "program": "dft", "energy_above_hull_meV_per_atom": 34, "magnetic_order": "antiferromagnetic"}, "notes_on_the_results": {"notes": ["The plasma frequency is 2.59 eV along b, 0.84 at 6° from a and 0.75 at 6° from the normal to the ab plane, with a root mean square of 1.63. On their own k-mesh, these sums have 0.20 states per eV and atom at the Fermi level.", "The resistivity times λ is 23.0 × 10⁻¹⁶ Ω m² along b, 225 at 9° from a and 255 at 9° from the normal to the ab plane, with a harmonic mean of 57.9.", "The remaining notes are on the crystal's structure and ground state.", "The crystal's relaxation moved far from the starting structure."]}, "run_times": {"this_property": ["r²SCAN single point with band energies, 5 runs (7 atoms, 756 k-points, spin-polarised): from 28 s (bands at 164 k-points) to 54 s (bands at 1,224 k-points) on 16 vCPUs (AMD EPYC), summing to 3.0 min.", "BoltzTraP2, band interpolation and Boltzmann transport, 3 runs (7 atoms, 6 bands): from 4 s (164 irreducible k-points) to 7 s (1,224 irreducible k-points) on 4 vCPUs (AMD EPYC), summing to 15 s.", "Together these used 50 vCPU-minutes."]}}